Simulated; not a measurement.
{"material": "Cmmm Ta₅B₆(111) on P6₃/mmc LaSeF(10-10)", "family": "metals on semiconductors and insulators", "design": {"substrate": "LaSeF", "film": "Ta5B6", "fit": 1}, "method": "One abrupt interface between two stoichiometric slabs in vacuum, at 0 K, with the film strained to the substrate. Indices are on the axes of each space group's standard setting. Each crystal was relaxed beforehand in r²SCAN+rVV10 in VASP. The learned potential PET-MAD ranked its faces and endings, and with D3 chose the arrangement, and but for magnetic metals and some other magnets set the film's thinning and inner displacements and each slab's far face, which DFT holds as they are. r²SCAN+rVV10 in our DFT code (PAW, 480 eV, dipole correction) relaxed up to 6 Å on each side of the interface, and the same atoms of each slab alone, for up to three pairs of endings. The values are those of the pair with the highest work of separation less the cost of its two cuts, which is the potential's less what the bare slabs gain in DFT. Band edges are those of the unstrained bulk crystals in HSE06, plus any spin–orbit shift from r²SCAN in VASP, lined up by the atoms' potentials in each slab's middle, and followed to the interface along any field there.", "check_against_measurements": {"summary": "The barriers were compared with published measurements on 249 pairs, whatever face was measured and with a pair's two barriers related by its measured gap, and were 0.45 eV off for electrons and 0.53 for holes (root mean square), with the largest misses on wide gaps. Their differences between two substrates under one metal beat predicting none, though for electrons only narrowly without the gaps of over 5 eV, but those between two metals on one substrate didn't: they were 0.44 eV off against 0.38, though 70% of those measured at 0.2 eV or more had the right sign. The works were compared with those of 62 pairs, mostly from liquid drops on ceramics or glass and then raised by 28% (the median by which the solid metals' calculated surface energies exceed their liquids' measured surface tensions), and were 0.76 J/m² too high on average, most of all on nitrides, SiC and diamond, and their differences were worse than predicting none (1.04 against 0.54 J/m²). The dipole is unchecked. Where two metals' barriers were calculated to differ by 0.65 eV or more, the measured difference was typically a third of that, so a ranking of metals is the calculation's, and may not hold in real contacts. The 25 electron barriers that were calculated at 0.6 eV or less, with 1.5 eV or more for holes, were 0.5 eV too low on average. About a fifth of the library was added after this comparison: most of its magnets, ordered alloys and semimetals, every crystal of over 24 atoms, and those with Pr, Nd or a noble gas. Eleven electron barriers with those metals, seven of them Cr's, were then 0.77 eV off, or 0.43 without Cr on BN, which was 2.2 eV too low. Three more were stopped unfinished.", "properties": {"electron barrier": {"bar": "missed, with an error in a change of substrate of 0.63 eV, against a bar of 0.40 and 1.31 for predicting no change", "least_change_taken_as_resolved": "0.65 eV"}, "hole barrier": {"bar": "missed, with an error in a change of substrate of 0.80 eV, against a bar of 0.40 and 1.71 for predicting no change", "least_change_taken_as_resolved": "0.8 eV"}}, "failed": {"a barrier's change between two metals on one substrate": "an error of 0.44 eV, against a bar of 0.40 and 0.38 for predicting no change", "work of separation": "an error in a change of 1.04 J/m², against a bar of 0.45 and 0.54 for predicting no change"}}, "known_limit": "Against measurements of liquid metals on crystals with a gap, this method's works of separation did worse than predicting no change. They are those of ideal, clean faces, and can be many times the measured ones, above all on diamond, SiC and nitrides.", "warnings": ["Nothing tests how far the two crystals would react in time, or whether this interface could be grown. Other faces, endings or oxygen contents can give very different values."], "caution": "Some of these results are doubtful; see the notes after them.", "substrate": {"formula": "LaSeF", "space_group": "P6_3/mmc", "lattice_lengths_A": [4.205, 4.205, 8.193], "face": "(10-10)", "cells_in_the_ending": 1, "outer_planes_before_relaxing": "F, La at 1.2 Å, Se₂ at 2.4 Å", "on_the_relaxed_bare_face": "each element's outermost atom lies at a depth of 0.0 Å for F, 1.2 Å for La and 2.3 Å for Se", "hse06_gap_eV": 2.45, "r2scan_rvv10_gap_without_spin_orbit_coupling_eV": 2.08, "spin_orbit_coupling_included": true, "bare_ionisation_energy_eV": 5.48, "bare_electron_affinity_eV": 3.03}, "film": {"formula": "Ta5B6", "space_group": "Cmmm", "lattice_lengths_A": [3.14, 22.601, 3.281], "face": "(111)", "cells_in_the_ending": 1, "outer_planes_before_relaxing": "TaB₂, Ta₂B at 0.8 Å, B at 1.0 Å, Ta₂B at 1.5 Å", "on_the_relaxed_bare_face": "each element's outermost atom lies at a depth of 0.0 Å for B and 0.2 Å for Ta", "note": "The lattice lengths are the unstrained crystal's, and the bare levels the strained film's.", "bare_work_function_eV": 4.33}, "fit": "2 cells of Ta₅B₆(111) on 3 of LaSeF(10-10), with [10-1] along [1-21-3], in 103.4 Å² and 222 atoms; the film is strained by +1.4% and −1.2% in the plane and +0.2% along its normal", "values": {"electron_barrier_eV": 0.6, "hole_barrier_eV": 1.85, "work_of_separation_J_per_m2": 0.87, "shortest_distance_across_A": 1.99, "interface_dipole_eV": 0.7}, "standard_errors": {}, "definitions": {"electron_barrier_eV": "The substrate's conduction edge less the Fermi level.", "hole_barrier_eV": "The Fermi level less the substrate's valence edge.", "work_of_separation_J_per_m2": "The energy to part the interface into two relaxed slabs, with the film still strained.", "shortest_distance_across_A": "The shortest distance between an atom of the substrate and one of the film.", "interface_dipole_eV": "How far joining raises the film's levels against the substrate's, from where a common vacuum level puts them."}, "search": ["the learned potential PET-MAD, with D3's dispersion, relaxed 30 placings of 3 pairs of endings, and has a work of separation of 1.06 J/m² for this one", "LaSeF ends, before relaxing and in one cell of its face, in F, La at 1.2 Å, Se₂ at 2.4 Å", "Ta₅B₆ ends, before relaxing and in one cell of its face, in TaB₂, Ta₂B at 0.8 Å, B at 1.0 Å, Ta₂B at 1.5 Å"], "other_endings": ["in the same DFT with Ta₅B₆ ending in Ta₂B, B at 0.3 Å, Ta₂B at 0.8 Å, B at 1.0 Å, which ranks 0.07 J/m² behind: electron barrier 0.37 eV, hole barrier 2.08 eV, dipole +1.02 eV and work of separation 0.81 J/m², with a bare work function of 4.43 eV for Ta₅B₆ and Ta–F nearest across (its joined cell's furthest atom, of F, moved 2.85 Å; less sure, for a rearranged joined cell and the start of a reaction or of mixing)", "in the same DFT with Ta₅B₆ ending in Ta₂B, B at 0.3 Å, TaB₂ at 0.9 Å, Ta₂B at 1.7 Å, which ranks 0.19 J/m² behind: electron barrier 0.09 eV, hole barrier 2.36 eV, dipole +1.32 eV and work of separation 0.70 J/m², with a bare work function of 4.45 eV for Ta₅B₆ and Ta–F nearest across (its joined cell's furthest atom, of F, moved 3.27 Å; less sure, for charge in r²SCAN's own bands, a rearranged joined cell and the start of a reaction or of mixing)"], "bonding": "shortest distance across 1.99 Å (Ta–F, the film's atom first); contacts within 1.17 times their covalent radii and 0.7 Å of both atoms' shortest: Ta–F 2.9 per nm² at 1.99–2.37 Å, B–La 3.9 per nm² at 2.73–3.06 Å, Ta–Se 1.0 per nm² at 2.79 Å", "structure": {"cell_A": [[4.205, 8.193, 0.0], [-8.411, 8.193, 0.0], [0.0, 0.0, 48.0]], "symbols": "F La Se Se La F La F Se Se La F La F Se Se La F La F Se Se La F La F Se Se La F F La Se Se La F La F Se Se La F La F Se Se La F La F Se Se La F La F Se Se La F F La Se Se La F La F Se Se La F La F Se Se La F La F Se Se La F La F Se Se La F B Ta Ta B B Ta Ta B B Ta B B Ta Ta B B Ta Ta B B Ta B B Ta Ta B B Ta Ta B B Ta B B Ta Ta B B Ta Ta B B Ta B B Ta Ta B B Ta Ta B B Ta B B Ta Ta B B Ta Ta B B Ta B B Ta Ta B B Ta Ta B B Ta B B Ta Ta B B Ta Ta B B Ta B B Ta Ta B B Ta Ta B B Ta B B Ta Ta B B Ta Ta B B Ta B B Ta Ta B B Ta Ta B B Ta B B Ta Ta B B Ta Ta B B Ta B", "substrate_atoms": 90, "positions_from_the_learned_potential_A": [[0.0, 10.24, 7.41], [-2.1, 10.24, 8.62], [0.0, 8.16, 9.78], [-4.2, 4.13, 9.78], [-2.1, 14.34, 10.97], [-2.1, 10.24, 10.98], [-4.2, 10.24, 12.19], [-4.2, 14.34, 12.21], [-2.11, 8.19, 13.41], [-2.11, 12.29, 13.41], [-4.21, 6.14, 14.63], [-0.0, 10.24, 14.63], [-2.1, 10.24, 15.84], [-6.31, 6.14, 15.84], [-0.0, 8.19, 17.06], [-0.0, 12.29, 17.06], [-2.1, 14.34, 18.27], [-2.1, 10.24, 18.27], [-4.21, 10.24, 19.48], [-4.21, 14.34, 19.48], [-2.13, 8.19, 20.72], [-2.14, 12.26, 20.69], [-4.17, 6.09, 21.92], [0.01, 10.36, 21.86], [-2.07, 10.11, 23.11], [-2.19, 14.16, 23.08], [-4.02, 8.06, 24.25], [-4.41, 12.14, 25.13], [-2.09, 14.11, 25.44], [-6.36, 8.24, 26.01], [-4.21, 10.24, 7.41], [-6.31, 10.24, 8.62], [-4.2, 8.16, 9.78], [-4.2, 12.32, 9.78], [2.1, 6.14, 10.97], [-6.31, 10.24, 10.98], [0.0, 2.05, 12.19], [0.0, 6.14, 12.21], [-6.31, 8.19, 13.41], [2.1, 4.1, 13.41], [-4.21, 14.34, 14.63], [-4.21, 10.24, 14.63], [-6.31, 10.24, 15.84], [2.1, 6.14, 15.84], [-4.21, 8.19, 17.06], [-4.21, 12.29, 17.06], [2.1, 6.14, 18.27], [-6.31, 10.24, 18.27], [0.0, 2.05, 19.48], [0.0, 6.14, 19.48], [-6.3, 8.21, 20.79], [-6.31, 12.25, 20.68], [-4.27, 14.34, 21.84], [-4.26, 10.4, 22.13], [-6.33, 10.09, 23.34], [2.1, 5.83, 23.14], [4.03, 8.1, 24.17], [-0.07, 3.99, 24.82], [2.01, 6.36, 25.5], [-0.13, 7.08, 26.47], [0.0, 2.05, 7.41], [2.1, 10.24, 8.62], [-4.2, 16.35, 9.78], [0.0, 4.13, 9.78], [-2.1, 6.14, 10.97], [2.1, 10.24, 10.98], [0.0, 10.24, 12.19], [-4.2, 6.14, 12.21], [2.1, 8.19, 13.41], [-2.11, 4.1, 13.41], [-0.0, 6.14, 14.63], [-0.0, 2.05, 14.63], [-2.1, 2.05, 15.84], [-2.1, 6.14, 15.84], [4.21, 8.19, 17.06], [-0.0, 4.1, 17.06], [-2.1, 6.14, 18.27], [2.1, 10.24, 18.27], [0.0, 10.24, 19.48], [-4.21, 6.14, 19.48], [2.12, 8.19, 20.7], [-2.09, 4.07, 20.68], [-0.0, 6.06, 21.9], [0.06, 2.15, 22.02], [-2.1, 2.06, 23.12], [-2.06, 5.92, 23.18], [0.07, 8.21, 23.94], [-0.03, 12.15, 24.45], [-2.22, 5.99, 25.67], [-4.39, 6.11, 26.96], [-0.7, 12.18, 40.59], [-4.41, 6.31, 40.52], [-2.82, 13.27, 40.35], [-6.54, 7.4, 40.31], [0.52, 5.04, 39.92], [-1.08, 3.3, 39.85], [-1.63, 6.13, 39.68], [-3.29, 4.38, 39.79], [-6.91, 8.81, 39.28], [-6.61, 11.26, 39.01], [-0.06, 1.41, 39.1], [-3.64, 5.81, 38.39], [-1.12, 12.28, 38.3], [-5.84, 6.92, 38.13], [-3.34, 13.39, 38.09], [-0.29, 2.75, 37.73], [0.12, 5.13, 37.62], [-2.51, 3.89, 37.47], [-2.09, 6.27, 37.39], [-5.68, 10.67, 36.87], [-7.51, 9.02, 36.8], [1.17, 3.26, 36.7], [-0.31, 11.77, 36.14], [-4.1, 5.95, 36.07], [-2.54, 12.9, 35.89], [-6.33, 7.07, 35.82], [0.92, 4.62, 35.46], [-0.76, 2.89, 35.39], [-1.3, 5.76, 35.21], [-2.98, 4.04, 35.14], [-4.47, 12.53, 34.61], [-6.3, 10.87, 34.52], [0.27, 1.02, 34.43], [-3.31, 5.41, 33.9], [-0.8, 11.89, 33.83], [-5.54, 6.56, 33.65], [-3.01, 13.03, 33.58], [0.02, 2.38, 33.2], [0.45, 4.75, 33.14], [-2.2, 3.51, 32.96], [-1.79, 5.88, 32.89], [-3.26, 14.38, 32.36], [-7.2, 8.62, 32.28], [1.47, 2.88, 32.2], [-0.0, 11.38, 31.65], [-3.79, 5.56, 31.56], [-2.22, 12.51, 31.37], [-6.0, 6.67, 31.29], [1.22, 4.25, 30.94], [-0.46, 2.52, 30.88], [-0.98, 5.37, 30.72], [-2.67, 3.64, 30.65], [-4.15, 12.15, 30.1], [-6.01, 10.49, 30.09], [-7.83, 8.84, 29.96], [-2.99, 5.04, 29.33], [-0.45, 11.51, 29.36], [-5.19, 6.18, 29.04], [-2.62, 12.58, 28.88], [0.29, 2.02, 28.55], [0.76, 4.39, 28.65], [-1.9, 3.13, 28.49], [-1.47, 5.43, 28.45], [-3.03, 14.03, 27.98], [-6.92, 8.29, 27.91], [-6.57, 10.71, 27.84], [-2.81, 8.08, 40.59], [-2.31, 10.41, 40.52], [-4.92, 9.17, 40.35], [-4.43, 11.5, 40.31], [2.62, 9.14, 39.92], [1.03, 7.4, 39.85], [0.47, 10.22, 39.68], [-1.19, 8.47, 39.79], [-4.81, 12.91, 39.28], [-4.51, 15.35, 39.01], [2.04, 5.51, 39.1], [-1.53, 9.91, 38.39], [-3.22, 8.18, 38.3], [-3.74, 11.02, 38.13], [-5.44, 9.3, 38.09], [1.81, 6.85, 37.73], [2.22, 9.23, 37.62], [-0.41, 7.99, 37.47], [0.01, 10.36, 37.39], [-3.58, 14.77, 36.87], [-5.41, 13.12, 36.8], [3.27, 7.36, 36.7], [-2.41, 7.67, 36.14], [-2.0, 10.04, 36.07], [-4.64, 8.8, 35.89], [-4.22, 11.17, 35.82], [3.02, 8.71, 35.46], [1.34, 6.99, 35.39], [0.81, 9.85, 35.21], [-0.88, 8.13, 35.14], [-6.57, 8.43, 34.61], [-4.2, 14.97, 34.52], [2.37, 5.11, 34.43], [-1.21, 9.51, 33.9], [-2.9, 7.79, 33.83], [-3.43, 10.66, 33.65], [-5.11, 8.93, 33.58], [2.12, 6.47, 33.2], [2.55, 8.84, 33.14], [-0.09, 7.6, 32.96], [0.32, 9.98, 32.9], [-5.37, 10.28, 32.37], [-5.1, 12.72, 32.26], [-4.83, 15.16, 32.18], [-2.1, 7.29, 31.65], [-1.68, 9.66, 31.57], [-4.32, 8.41, 31.39], [-3.9, 10.78, 31.32], [3.32, 8.34, 30.95], [1.65, 6.61, 30.86], [1.12, 9.46, 30.74], [-0.57, 7.74, 30.65], [-6.25, 8.04, 30.11], [-3.9, 14.57, 30.04], [-5.72, 12.94, 29.91], [-0.9, 9.18, 29.25], [-2.55, 7.43, 29.38], [-3.12, 10.28, 29.18], [-4.75, 8.53, 28.95], [2.36, 6.12, 28.49], [2.85, 8.49, 28.68], [0.17, 7.25, 28.47], [0.7, 9.59, 28.47], [-5.09, 9.96, 28.01], [-4.79, 12.3, 27.83], [-4.51, 14.8, 27.74]], "relaxed_positions_A": [[0.0, 10.24, 7.41], [-2.1, 10.24, 8.62], [0.0, 8.16, 9.78], [-4.2, 4.13, 9.78], [-2.1, 14.34, 10.97], [-2.1, 10.24, 10.98], [-4.2, 10.24, 12.19], [-4.2, 14.34, 12.21], [-2.11, 8.19, 13.41], [-2.11, 12.29, 13.41], [-4.21, 6.14, 14.63], [0.0, 10.24, 14.63], [-2.1, 10.24, 15.84], [-6.31, 6.14, 15.84], [0.0, 8.19, 17.06], [0.0, 12.29, 17.06], [-2.1, 14.34, 18.27], [-2.1, 10.24, 18.27], [-4.21, 10.24, 19.48], [-4.21, 14.34, 19.48], [-2.13, 8.2, 20.7], [-2.14, 12.27, 20.68], [-4.19, 6.09, 21.91], [-0.0, 10.34, 21.85], [-2.07, 10.16, 23.11], [-2.19, 14.17, 23.09], [-4.06, 8.1, 24.21], [-4.37, 12.15, 25.1], [-2.01, 14.14, 25.45], [-6.37, 8.24, 26.02], [-4.21, 10.24, 7.41], [-6.31, 10.24, 8.62], [-4.2, 8.16, 9.78], [-4.2, 12.32, 9.78], [2.1, 6.14, 10.97], [-6.31, 10.24, 10.98], [0.0, 2.05, 12.19], [0.0, 6.14, 12.21], [-6.31, 8.19, 13.41], [2.1, 4.1, 13.41], [-4.21, 14.34, 14.63], [-4.21, 10.24, 14.63], [-6.31, 10.24, 15.84], [2.1, 6.14, 15.84], [-4.21, 8.19, 17.06], [-4.21, 12.29, 17.06], [2.1, 6.14, 18.27], [-6.31, 10.24, 18.27], [0.0, 2.05, 19.48], [0.0, 6.14, 19.48], [-6.29, 8.21, 20.77], [-6.3, 12.26, 20.69], [-4.26, 14.36, 21.86], [-4.25, 10.41, 22.1], [-6.35, 10.16, 23.3], [2.11, 5.92, 23.11], [4.03, 8.15, 24.18], [-0.04, 4.05, 24.61], [2.03, 6.33, 25.49], [-0.1, 7.02, 26.47], [0.0, 2.05, 7.41], [2.1, 10.24, 8.62], [-4.2, 16.35, 9.78], [0.0, 4.13, 9.78], [-2.1, 6.14, 10.97], [2.1, 10.24, 10.98], [0.0, 10.24, 12.19], [-4.2, 6.14, 12.21], [2.1, 8.19, 13.41], [-2.11, 4.1, 13.41], [0.0, 6.14, 14.63], [0.0, 2.05, 14.63], [-2.1, 2.05, 15.84], [-2.1, 6.14, 15.84], [4.21, 8.19, 17.06], [0.0, 4.1, 17.06], [-2.1, 6.14, 18.27], [2.1, 10.24, 18.27], [0.0, 10.24, 19.48], [-4.21, 6.14, 19.48], [2.11, 8.2, 20.68], [-2.09, 4.08, 20.66], [-0.0, 6.07, 21.92], [0.04, 2.12, 21.97], [-2.1, 2.06, 23.11], [-2.09, 5.98, 23.13], [0.02, 8.23, 24.01], [0.02, 12.15, 24.44], [-2.18, 6.08, 25.57], [-4.3, 6.13, 26.88], [-0.68, 12.18, 40.62], [-4.39, 6.32, 40.56], [-2.8, 13.28, 40.38], [-6.52, 7.41, 40.34], [0.54, 5.05, 39.95], [-1.06, 3.31, 39.88], [-1.61, 6.14, 39.71], [-3.28, 4.38, 39.83], [-6.89, 8.82, 39.31], [-6.59, 11.27, 39.04], [-0.04, 1.42, 39.13], [-3.62, 5.82, 38.43], [-1.1, 12.29, 38.33], [-5.82, 6.93, 38.16], [-3.32, 13.4, 38.13], [-0.28, 2.76, 37.77], [0.14, 5.14, 37.65], [-2.49, 3.9, 37.51], [-2.08, 6.27, 37.43], [-5.66, 10.68, 36.91], [-7.5, 9.03, 36.84], [1.19, 3.27, 36.73], [-0.29, 11.77, 36.18], [-4.09, 5.95, 36.11], [-2.52, 12.91, 35.93], [-6.31, 7.08, 35.86], [0.93, 4.63, 35.5], [-0.74, 2.9, 35.43], [-1.28, 5.77, 35.25], [-2.97, 4.05, 35.17], [-4.45, 12.54, 34.64], [-6.29, 10.88, 34.56], [0.29, 1.03, 34.47], [-3.29, 5.42, 33.94], [-0.78, 11.9, 33.86], [-5.52, 6.57, 33.68], [-2.99, 13.04, 33.61], [0.04, 2.39, 33.24], [0.46, 4.75, 33.17], [-2.18, 3.51, 32.99], [-1.77, 5.88, 32.92], [-3.24, 14.38, 32.4], [-7.19, 8.63, 32.32], [1.48, 2.89, 32.22], [0.02, 11.38, 31.67], [-3.78, 5.55, 31.58], [-2.21, 12.51, 31.39], [-5.98, 6.67, 31.32], [1.23, 4.25, 30.98], [-0.45, 2.51, 30.9], [-0.98, 5.37, 30.75], [-2.67, 3.63, 30.67], [-4.16, 12.14, 30.14], [-6.0, 10.48, 30.12], [-7.83, 8.83, 30.0], [-3.0, 5.06, 29.3], [-0.43, 11.5, 29.37], [-5.2, 6.19, 29.08], [-2.53, 12.56, 28.76], [0.29, 2.03, 28.52], [0.77, 4.37, 28.69], [-1.89, 3.14, 28.54], [-1.46, 5.46, 28.48], [-3.01, 14.04, 27.99], [-6.9, 8.3, 27.94], [-6.58, 10.7, 27.82], [-2.79, 8.09, 40.62], [-2.29, 10.42, 40.56], [-4.9, 9.18, 40.38], [-4.42, 11.5, 40.34], [2.64, 9.15, 39.95], [1.04, 7.41, 39.88], [0.49, 10.23, 39.71], [-1.17, 8.48, 39.83], [-4.79, 12.92, 39.31], [-4.49, 15.36, 39.04], [2.06, 5.52, 39.13], [-1.52, 9.92, 38.43], [-3.2, 8.19, 38.33], [-3.72, 11.03, 38.16], [-5.42, 9.31, 38.13], [1.83, 6.86, 37.77], [2.24, 9.24, 37.65], [-0.39, 8.0, 37.51], [0.03, 10.37, 37.43], [-3.56, 14.78, 36.91], [-5.39, 13.13, 36.84], [3.29, 7.37, 36.73], [-2.39, 7.68, 36.18], [-1.98, 10.05, 36.11], [-4.63, 8.81, 35.93], [-4.21, 11.18, 35.86], [3.04, 8.72, 35.5], [1.36, 6.99, 35.43], [0.82, 9.86, 35.25], [-0.86, 8.14, 35.17], [-6.55, 8.44, 34.64], [-4.18, 14.98, 34.56], [2.39, 5.12, 34.47], [-1.19, 9.52, 33.94], [-2.88, 7.8, 33.86], [-3.42, 10.67, 33.68], [-5.09, 8.94, 33.61], [2.14, 6.48, 33.24], [2.56, 8.85, 33.17], [-0.07, 7.6, 32.99], [0.33, 9.98, 32.92], [-5.34, 10.29, 32.41], [-5.08, 12.73, 32.31], [-4.82, 15.17, 32.22], [-2.08, 7.29, 31.68], [-1.67, 9.64, 31.58], [-4.32, 8.41, 31.41], [-3.88, 10.78, 31.34], [3.33, 8.34, 30.98], [1.66, 6.6, 30.9], [1.12, 9.45, 30.75], [-0.56, 7.73, 30.68], [-6.25, 8.04, 30.15], [-3.89, 14.57, 30.07], [-5.72, 12.93, 29.93], [-0.91, 9.2, 29.18], [-2.54, 7.43, 29.41], [-3.13, 10.3, 29.18], [-4.72, 8.53, 28.92], [2.37, 6.11, 28.48], [2.86, 8.47, 28.7], [0.19, 7.25, 28.48], [0.71, 9.59, 28.46], [-5.09, 9.95, 27.99], [-4.77, 12.29, 27.85], [-4.5, 14.8, 27.77]], "largest_force_eV_per_A": 0.048}, "notes_on_the_results": {"warnings": ["The joined cell has rearranged, moving an atom of F in LaSeF by 3.0 Å, and another search could end elsewhere.", "The crystals have begun to react or mix, and the values include that. These atoms have lost at least half of their shortest bonds to their own crystal, and are bonded to the other: 1 F of LaSeF (from La to Ta)."]}, "run_times": ["structure search with the learned potential PET-MAD and D3 (222 atoms): 428 s on 16 vCPUs (Intel Xeon).", "r²SCAN+rVV10 potentials and edges of a bulk crystal in our DFT code (6 atoms): 6 s on 16 vCPUs (AMD EPYC).", "HSE06 band edges of a bulk crystal in our DFT code (6 atoms): 10 s on 16 vCPUs (AMD EPYC).", "r²SCAN+rVV10 relaxation of a slab in our DFT code, 7 runs (90 to 222 atoms): 154 to 2,521 s each on 16 vCPUs (AMD EPYC, Intel Xeon).", "r²SCAN+rVV10 single point of a slab in our DFT code, 3 runs (222 atoms): 269 to 371 s each on 60 vCPUs (AMD EPYC, Intel Xeon).", "r²SCAN+rVV10 single point of a slab in our DFT code, 4 runs (90 to 132 atoms): 83 to 233 s each on 16 vCPUs (AMD EPYC, Intel Xeon)."]}